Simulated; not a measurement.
{"formula": "K3Sr3GaSb4", "space_group": "P6_3mc", "property": "orbital make-up of the electronic states", "method": {"name": "r²SCAN+rVV10, with Löwdin's projections of the states", "program": "our DFT code", "known_error": "In our tests on 61 crystals, our DFT code and VASP agreed within 0.05 eV on a centre and 1 point on a share nine times in ten, but another choice of orbitals often changes a share by 10 to 60% of itself, and typically moves a centre by 0.1 eV, or by 0.3 for an early metal's d and 0.7 for a metal's p."}, "notes": ["Our DFT code projects the states on free atoms' orbitals, made orthogonal by Löwdin's method, and our own script averages over energy, so counts and shares are approximate.", "A shell's centre is the mean energy of the middle 80% of its filled states, over all its element's atoms, and its marks are the means around their 10% and 90% points. Its count includes its share of the bonds, so a formally empty shell has one too.", "Energies are from the valence-band top, and states are counted down to −17 eV. A shell may have gaps between its marks, so its centre is a mean and needn't be a level. Weight in a distant band can pull a mark far out, and the centre too.", "The shares of the highest filled and the lowest empty state are means over any states that are degenerate with them. Those within 0.3 eV can differ, since a flatter band nearby can outweigh that state.", "The empty d shell of Sr is projected on for the shares, and not for the counts.", "The d shell of Sr is wide enough to take in part of the neighbours' states, so its weight in the filled states can be too high.", "These states are calculated without spin–orbit coupling, which would split Sb 5p.", "The remaining notes are on the crystal's structure and ground state.", "Without spin–orbit coupling, a narrow gap in r²SCAN+rVV10 of a compound of Sb, Te, Hg or Tl can be too wide as well as too narrow."], "caution": "Some of these results are doubtful; see the notes after them.", "structure": {"cell": {"a": 10.755, "c": 7.925}, "sites": [["K", "6c", 0.1383, 0.8617, 0], ["Sr", "6c", 0.481, 0.519, 0.3041], ["Ga", "2b", "1/3", "2/3", 0.6875], ["Sb", "2b", "1/3", "2/3", 0.0339], ["Sb", "6c", 0.1976, 0.8024, 0.576]], "relaxed_in": "r²SCAN+rVV10", "starting_structure": "a guess, made by putting other elements into another crystal's structure, and relaxing or resizing it with learned potentials"}, "values": {"filled_shells": {"K 3p": {"electrons_per_atom": 6.0, "centre_eV": -14.79, "lower_mark_eV": -14.9, "upper_mark_eV": -14.7}, "Ga 4s": {"electrons_per_atom": 1.1, "centre_eV": -6.8, "lower_mark_eV": -9.7, "upper_mark_eV": -5.0}, "Ga 4p": {"electrons_per_atom": 2.2, "centre_eV": null, "lower_mark_eV": null, "upper_mark_eV": -1.5}, "Sb 5s": {"electrons_per_atom": 1.7, "centre_eV": -8.45, "lower_mark_eV": -9.6, "upper_mark_eV": -6.0}, "Sb 5p": {"electrons_per_atom": 4.6, "centre_eV": -1.42, "lower_mark_eV": -3.1, "upper_mark_eV": -0.6}}, "shares_within_0.3_eV_of_the_valence_band_top_percent": {"Sb 5p": 86, "Sr 4d": 7, "Ga 4p": 2, "the rest": 4}, "shares_within_0.3_eV_of_the_conduction_band_bottom_percent": {"Sr 4d": 22, "Sb 5p": 14, "Ga 4s": 9, "Sb 5s": 4, "Ga 4p": 3, "the rest": 48}, "shares_of_the_highest_filled_state_percent": {"Sb 5p": 92, "Sr 4d": 3, "Ga 4p": 2, "the rest": 3}, "shares_of_the_lowest_empty_state_percent": {"Sr 4d": 19, "Ga 4s": 9, "Sb 5p": 9, "Sb 5s": 7, "Ga 4p": 3, "the rest": 53}}, "ground_state": {"method": "r²SCAN+rVV10", "program": "our DFT code", "energy_above_hull_meV_per_atom": 3, "magnetic_order": "none"}, "notes_on_the_results": {"notes": ["Part of Ga 4p lies far down, among the s bands, which pull its lower mark down to −8.4 eV, and can pull its centre too, which comes out at −4.01 eV, so neither is given as a value.", "The highest energy at which K 3p holds most of the states is −14.70 eV, and the next band begins 4.90 eV above that.", "The rest of the states lies in shells that aren't named, such as most elements' outer s, or in no orbital, as between the atoms. At the conduction-band bottom it is so large that the named shells are a poor description. Most metals' empty p shells aren't projected on, so their neighbours' counts and shares take in part of that weight."]}, "run_times": {"this_property": ["Our DFT code, r²SCAN+rVV10 single point with density of states, 2 runs (22 atoms, 4×4×4 k-mesh, 252-point k-mesh for the density of states): 2.5 to 3.3 min each on 16 vCPUs (Intel Xeon).", "Of these, the runs added for the analysis of the shells (methods run: r²SCAN+rVV10) used 53 vCPU-minutes.", "Of these, the runs added for the analysis of the band edges (methods run: r²SCAN+rVV10) used 40 vCPU-minutes.", "A calculation may also rest on runs that weren't added for it."]}}